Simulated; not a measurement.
{"subject": "Diffusion of Hf along the coincidence interface of Ru(0001) with Ti-terminated TiN(111)", "series": ["Solutes and the host's own atoms diffusing along the coincidence interface of Ru(0001) with Ti-terminated TiN(111), in which the moving element changes", "Diffusion of Hf along interfaces of Ru (hcp), in which the liner or cap changes"], "method": "Plane-wave PAW r²SCAN, at a cutoff of 510 eV, with no spin–orbit coupling, zero-point energy, tunnelling or entropy. The periodic cell has 187 sites and one defect, 10.8 Å from its images. Its size is fixed, as are the atoms at its second interface, 12.9 Å away through the Ru and 9.5 Å on the other side. The perfect crystal's cell has 96 sites, and meshes that are about as dense. A learned potential proposed the defect's forms and the hops between them, some of several atoms at once, from 4.5 Å into the Ru, where heights are negative, to 1.0 Å beyond the interface. The guest wasn't tried on the sites of the TiN or inside that, where it may lie lower. An optimiser of ours then relaxed on r²SCAN's forces the forms that might be lowest, and the forms and saddles of the lowest routes, aiming at 0.03 eV/Å, on 4 k-points and with a Gaussian smearing of 0.25 eV. Those runs had no spin. It passed by those of the host's hops that the potential, corrected by the case's DFT results, put about 0.3 eV or more under their route's top. Hops in which atoms pass from site to site in a ring round the cell were left out. Each relaxed hop was traced from end to end, in steps that move no atom by more than about 1 Å, so a short one may have no points but its ends and its top. No frequencies were calculated. Each energy is a single point on 25 k-points, with a search for lower electronic states, extrapolated from a smearing of 0.15 eV. There the program solves a few k-points and interpolates to the rest, and the search's trials take a coarser mesh. The other methods are such single points on r²SCAN's deciding structures, on 25 k-points, scaled to their own volume of Ru: PBEsol (480 eV, lengths × 0.9954) and RPBE (480 eV, lengths × 1.0116). Lengths, charges and moments are r²SCAN's. A route is a chain of hops that carries Hf on without end, at least partly along the named direction, and its migration barrier is its highest point over that defect's lowest form. A guest and its vacancy or extra atom travel together, within about half the cell's width, so routes on which they part are left out. Each activation energy counts from the lowest state in its own cell, so where the interface binds the mover it can have a higher one than the crystal and still carry more. An activation energy adds the cost of forming that defect from the lowest state of Hf in the same cell, with the host's atoms taken from or given to the perfect crystal.", "known_errors": "In random cases without a gap, a second search, twice as hard and on another potential, changed the easiest direction's value by 0.03 eV on average (2% of the mean value), and by over 0.1 eV in 4 of 32, and the other direction's by 0.02 eV on average (1% of the mean value), and by over 0.1 eV in 3 of 32. In tests, mostly of metals' grain boundaries, a new search in a cell of about twice the area changed the easiest direction's value by 0.15 eV on average (8% of the mean value), and by over 0.1 eV in 7 of 12, and the other direction's by 0.13 eV on average (6% of the mean value), and by over 0.1 eV in 3 of 11. One ordered boundary or interface at 0 K isn't a real one, which is more disordered and has many routes.", "lab_check": "This sort missed its lab check, of activation energies along wires' interfaces. Differences between liners or caps were off by 0.39 eV, or 128% of their measured size. Real liners and caps are often amorphous, and ours are crystals.", "clean_interface": {"method": "r²SCAN", "surface_cells_of_wire_and_partner": [16, 13], "angle_between_their_shortest_lattice_vectors_deg": 13.9, "wire_strain_percent": 0, "partner_principal_strains_percent": [0.3, 0.3], "wire_thickness_A": 12.9, "partner_thickness_A": 9.5, "wire_atoms_in_a_full_layer": 16, "wire_atoms_added_at_the_interface": 0, "wires_outer_layers": [{"atoms": 16, "spacing_from_the_partners_first_layer_A": 2.24}], "pairs_across_the_interface": {"Ru-N": {"shortest_A": 3.45}, "Ru-Ti": {"shortest_A": 2.41, "within_3.67_A": {"pairs_per_nm2": 53.3, "mean_A": 2.99}}}, "work_of_separation_J_m2": 5.19, "work_of_parting_one_layer_within_the_wire_J_m2": 4.95, "found_by": "learned potentials' searches over translations and the number of the wire's atoms, with the lowest forms relaxed in r²SCAN. The orientation and termination were chosen, and the interface was kept sharp."}, "in_the_perfect_crystal": [{"defect": "Hf on a site", "searched": {"PET-MAD": {"starts": 5, "forms": 1}, "r²SCAN": {"forms": 1}}, "forms": [{"form": "A", "Hf": {"neighbours_A": {"Ru": [2.71, 2.71, 2.71, 2.71, 2.71, 2.71, 2.76, 2.76, 2.76, 2.76, 2.76, 2.76]}, "next_atom_beyond_those_A": 3.77, "Voronoi_volume_A3": 14.4, "from_the_nearest_Ru_site_A": 0.0, "Bader_charge_e": 1.61}, "over_the_lowest_form_eV": {"r²SCAN": 0.0}}], "lowest_form_over_the_lowest_state_of_Hf_here_eV": {"r²SCAN": 0.0, "PBEsol": 0.0, "RPBE": 0.0}}, {"defect": "Hf in place of Ru, with one Ru vacancy", "searched": {"PET-MAD": {"starts": 40, "forms": 9, "paths": 36}, "r²SCAN": {"forms": 4, "paths": 3}}, "forms": [{"form": "A", "Hf": {"neighbours_A": {"Ru": [2.64, 2.65, 2.67, 2.67, 2.76, 2.76, 2.78, 2.84, 2.84, 2.85, 2.85]}, "next_atom_beyond_those_A": 3.61, "Voronoi_volume_A3": 16.2, "from_the_nearest_Ru_site_A": 0.22, "Bader_charge_e": 1.63}, "emptiest_Ru_site_before_it_was_emptied": {"neighbours_A": {"Ru": [2.64, 2.64, 2.64, 2.64, 2.64, 2.64, 2.7, 2.7, 2.7, 2.7, 2.7, 2.7]}, "next_atom_beyond_those_A": 3.78, "Voronoi_volume_A3": 13.5}, "nearest_atom_to_that_site_now_A": 2.42, "Hf_to_that_A": 2.42, "over_the_lowest_form_eV": {"r²SCAN": 0.0}}, {"form": "B", "Hf": {"neighbours_A": {"Ru": [2.65, 2.65, 2.68, 2.71, 2.71, 2.71, 2.78, 2.78, 2.83, 2.84, 2.95]}, "next_atom_beyond_those_A": 3.59, "Voronoi_volume_A3": 16.0, "from_the_nearest_Ru_site_A": 0.2, "Bader_charge_e": 1.62}, "emptiest_Ru_site_before_it_was_emptied": {"neighbours_A": {"Ru": [2.64, 2.64, 2.64, 2.64, 2.64, 2.64, 2.7, 2.7, 2.7, 2.7, 2.7, 2.7]}, "next_atom_beyond_those_A": 3.78, "Voronoi_volume_A3": 13.5}, "nearest_atom_to_that_site_now_A": 2.5, "Hf_to_that_A": 2.5, "over_the_lowest_form_eV": {"r²SCAN": 0.09}}, {"form": "C", "Hf": {"neighbours_A": {"Ru": [2.7, 2.7, 2.7, 2.7, 2.71, 2.71, 2.76, 2.76, 2.76, 2.76, 2.76, 2.76]}, "next_atom_beyond_those_A": 3.77, "Voronoi_volume_A3": 14.4, "from_the_nearest_Ru_site_A": 0.01, "Bader_charge_e": 1.61}, "emptiest_Ru_site_before_it_was_emptied": {"neighbours_A": {"Ru": [2.64, 2.64, 2.64, 2.64, 2.64, 2.64, 2.7, 2.7, 2.7, 2.7, 2.7, 2.7]}, "next_atom_beyond_those_A": 3.78, "Voronoi_volume_A3": 13.5}, "nearest_atom_to_that_site_now_A": 2.61, "Hf_to_that_A": 4.68, "over_the_lowest_form_eV": {"r²SCAN": 0.32}}], "lowest_form_over_the_lowest_state_of_Hf_here_eV": {"r²SCAN": 2.51, "PBEsol": 2.69, "RPBE": 2.35}, "main_hops": [{"hop": 1, "between_forms": ["B", "B"], "atoms_that_move_A": [["Hf", 2.3]], "Hf_at_the_top": {"neighbours_A": {"Ru": [2.47, 2.51, 2.51, 2.56, 2.92, 2.92, 2.93, 2.93]}, "next_atom_beyond_those_A": 3.5, "Voronoi_volume_A3": 17.7, "Bader_charge_e": 1.61}, "top_over_its_two_ends_eV": {"r²SCAN": [1.02, 1.02]}, "top_over_the_lowest_form_eV": {"r²SCAN": 1.11}}, {"hop": 2, "between_forms": ["B", "one that isn't listed"], "atoms_that_move_A": [["Ru", 2.64]], "Ru_at_the_top": {"neighbours_A": {"Ru": [2.4, 2.45, 2.45, 2.55, 2.8, 2.8, 2.89, 2.89]}, "next_atom_beyond_those_A": 3.36, "Voronoi_volume_A3": 16.8, "Bader_charge_e": 0.04}, "top_over_the_lowest_form_eV": {"r²SCAN": 2.29}}, {"hop": 3, "between_forms": ["B", "C"], "atoms_that_move_A": [["Ru", 2.61]], "Ru_at_the_top": {"neighbours_A": {"Ru": [2.39, 2.44, 2.44, 2.55, 2.81, 2.81, 2.82, 2.82]}, "next_atom_beyond_those_A": 3.48, "Voronoi_volume_A3": 16.7, "Bader_charge_e": 0.04}, "top_over_its_two_ends_eV": {"r²SCAN": [2.27, 2.04]}, "top_over_the_lowest_form_eV": {"r²SCAN": 2.36}}], "lowest_route_in_any_direction": {"hops_in_a_repeat": 6, "repeat_A": 2.7, "highest_hop": 3, "migration_barrier_eV": {"r²SCAN": 2.36, "PBEsol": 2.42, "RPBE": 2.16}}}, {"defect": "Hf as an interstitial, or on a site beside an interstitial Ru atom", "not_calculated": "The learned potential put this defect's forms, and any routes that it found, over 1 eV above another's."}], "at_the_interface": [{"defect": "Hf on a site", "searched": {"PET-MAD": {"starts": 28, "forms": 12}, "r²SCAN": {"forms": 5}}, "forms": [{"form": "A", "Hf": {"height_A": -3.15, "neighbours_A": {"Ru": [2.63, 2.72, 2.74, 2.74, 2.75, 2.75, 2.75, 2.76, 2.76, 2.76, 2.77, 2.79]}, "next_atom_beyond_those_A": 3.69, "Voronoi_volume_A3": 14.6, "from_the_nearest_Ru_site_A": 0.1, "Bader_charge_e": 1.63}, "over_the_lowest_form_eV": {"r²SCAN": 0.0}}, {"form": "B", "Hf": {"height_A": -3.15, "neighbours_A": {"Ru": [2.68, 2.69, 2.73, 2.74, 2.75, 2.75, 2.75, 2.76, 2.76, 2.77, 2.77, 2.78]}, "next_atom_beyond_those_A": 3.61, "Voronoi_volume_A3": 14.6, "from_the_nearest_Ru_site_A": 0.1, "Bader_charge_e": 1.63}, "over_the_lowest_form_eV": {"r²SCAN": 0.02}}, {"form": "C", "Hf": {"height_A": -3.12, "neighbours_A": {"Ru": [2.7, 2.7, 2.7, 2.74, 2.74, 2.74, 2.74, 2.74, 2.74, 2.78, 2.78, 2.78]}, "next_atom_beyond_those_A": 3.73, "Voronoi_volume_A3": 14.6, "from_the_nearest_Ru_site_A": 0.1, "Bader_charge_e": 1.63}, "over_the_lowest_form_eV": {"r²SCAN": 0.06}}], "lowest_form_over_the_lowest_state_of_Hf_here_eV": {"r²SCAN": 0.0, "PBEsol": 0.0, "RPBE": 0.0}}, {"defect": "Hf in place of Ru, with one Ru vacancy", "searched": {"PET-MAD": {"starts": 292, "forms": 267, "paths": 571}, "r²SCAN": {"forms": 18, "paths": 11, "further_tops_looked_at": 4}}, "forms": [{"form": "A", "Hf": {"height_A": -2.91, "neighbours_A": {"Ru": [2.63, 2.66, 2.68, 2.68, 2.77, 2.77, 2.84, 2.88, 2.89, 2.94, 2.95]}, "next_atom_beyond_those_A": 3.38, "Voronoi_volume_A3": 16.6, "from_the_nearest_Ru_site_A": 0.37, "Bader_charge_e": 1.65}, "emptiest_Ru_site_before_it_was_emptied": {"height_A": -1.21, "neighbours_A": {"Ti": [2.41], "Ru": [2.59, 2.59, 2.63, 2.67, 2.67, 2.68, 2.68, 2.69, 2.75]}, "next_atom_beyond_those_A": 3.48, "Voronoi_volume_A3": 14.1}, "nearest_atom_to_that_site_now_A": 2.18, "Hf_to_that_A": 2.26, "over_the_lowest_form_eV": {"r²SCAN": 0.0}}, {"form": "B", "Hf": {"height_A": -2.93, "neighbours_A": {"Ru": [2.62, 2.67, 2.67, 2.7, 2.75, 2.77, 2.84, 2.87, 2.88, 2.93, 2.94]}, "next_atom_beyond_those_A": 3.47, "Voronoi_volume_A3": 16.6, "from_the_nearest_Ru_site_A": 0.42, "Bader_charge_e": 1.64}, "emptiest_Ru_site_before_it_was_emptied": {"height_A": -1.21, "neighbours_A": {"Ti": [2.41], "Ru": [2.59, 2.59, 2.63, 2.67, 2.67, 2.68, 2.68, 2.69, 2.75]}, "next_atom_beyond_those_A": 3.48, "Voronoi_volume_A3": 14.1}, "nearest_atom_to_that_site_now_A": 2.18, "Hf_to_that_A": 2.18, "over_the_lowest_form_eV": {"r²SCAN": 0.05}}, {"form": "C", "Hf": {"height_A": -3.16, "neighbours_A": {"Ru": [2.63, 2.67, 2.72, 2.73, 2.74, 2.75, 2.79, 2.81, 2.82, 2.85, 2.89]}, "next_atom_beyond_those_A": 3.64, "Voronoi_volume_A3": 16.1, "from_the_nearest_Ru_site_A": 0.1, "Bader_charge_e": 1.63}, "emptiest_Ru_site_before_it_was_emptied": {"height_A": -3.26, "neighbours_A": {"Ru": [2.59, 2.61, 2.62, 2.63, 2.64, 2.66, 2.69, 2.69, 2.7, 2.72, 2.72, 2.73]}, "next_atom_beyond_those_A": 3.71, "Voronoi_volume_A3": 13.4}, "nearest_atom_to_that_site_now_A": 2.17, "Hf_to_that_A": 2.66, "over_the_lowest_form_eV": {"r²SCAN": 0.94}}, {"form": "D", "Hf": {"height_A": -3.1, "neighbours_A": {"Ru": [2.7, 2.73, 2.73, 2.74, 2.75, 2.75, 2.77, 2.78, 2.79, 2.79, 2.8, 2.8]}, "next_atom_beyond_those_A": 3.57, "Voronoi_volume_A3": 14.9, "from_the_nearest_Ru_site_A": 0.14, "Bader_charge_e": 1.64}, "emptiest_Ru_site_before_it_was_emptied": {"height_A": -1.11, "neighbours_A": {"Ti": [2.54, 2.89], "Ru": [2.63, 2.64, 2.64, 2.64, 2.66, 2.69, 2.73, 2.75, 2.8]}, "next_atom_beyond_those_A": 3.24, "Voronoi_volume_A3": 14.2}, "nearest_atom_to_that_site_now_A": 2.43, "Hf_to_that_A": 4.52, "over_the_lowest_form_eV": {"r²SCAN": 0.99}}, {"form": "E", "Hf": {"height_A": -3.14, "neighbours_A": {"Ru": [2.66, 2.67, 2.7, 2.72, 2.73, 2.77, 2.8, 2.82, 2.83, 2.84, 2.97]}, "next_atom_beyond_those_A": 3.5, "Voronoi_volume_A3": 16.3, "from_the_nearest_Ru_site_A": 0.22, "Bader_charge_e": 1.64}, "emptiest_Ru_site_before_it_was_emptied": {"height_A": -3.24, "neighbours_A": {"Ru": [2.63, 2.63, 2.63, 2.64, 2.64, 2.65, 2.69, 2.69, 2.71, 2.71, 2.72, 2.72]}, "next_atom_beyond_those_A": 3.71, "Voronoi_volume_A3": 13.5}, "nearest_atom_to_that_site_now_A": 2.5, "Hf_to_that_A": 2.51, "over_the_lowest_form_eV": {"r²SCAN": 1.12}}, {"form": "F", "Hf": {"height_A": -3.19, "neighbours_A": {"Ru": [2.66, 2.67, 2.67, 2.68, 2.72, 2.74, 2.78, 2.82, 2.85, 2.87, 3.03]}, "next_atom_beyond_those_A": 3.48, "Voronoi_volume_A3": 16.2, "from_the_nearest_Ru_site_A": 0.3, "Bader_charge_e": 1.63}, "emptiest_Ru_site_before_it_was_emptied": {"height_A": -3.24, "neighbours_A": {"Ru": [2.63, 2.63, 2.63, 2.64, 2.64, 2.65, 2.69, 2.69, 2.71, 2.71, 2.72, 2.72]}, "next_atom_beyond_those_A": 3.71, "Voronoi_volume_A3": 13.5}, "nearest_atom_to_that_site_now_A": 2.43, "Hf_to_that_A": 2.43, "over_the_lowest_form_eV": {"r²SCAN": 1.27}}], "lowest_form_over_the_lowest_state_of_Hf_here_eV": {"r²SCAN": 1.4, "PBEsol": 1.49, "RPBE": 1.28}, "main_hops": [{"hop": 1, "between_forms": ["C", "F"], "atoms_that_move_A": [["Hf", 2.37]], "Hf_at_the_top": {"height_A": -3.15, "neighbours_A": {"Ru": [2.45, 2.53, 2.55, 2.57]}, "next_atom_beyond_those_A": 2.92, "Voronoi_volume_A3": 17.6, "Bader_charge_e": 1.62}, "top_over_its_two_ends_eV": {"r²SCAN": [0.9, 0.57]}, "top_over_the_lowest_form_eV": {"r²SCAN": 1.84}}, {"hop": 2, "between_forms": ["one that isn't listed", "one that isn't listed"], "atoms_that_move_A": [["Ru", 2.48]], "Ru_at_the_top": {"height_A": -2.17, "neighbours_A": {"Ru": [2.45, 2.48, 2.49, 2.54]}, "next_atom_beyond_those_A": 2.8, "Voronoi_volume_A3": 17.1, "Bader_charge_e": -0.09}, "top_over_the_lowest_form_eV": {"r²SCAN": 2.51}}, {"hop": 3, "between_forms": ["E", "D"], "atoms_that_move_A": [["Ru", 2.42]], "Ru_at_the_top": {"height_A": -2.15, "neighbours_A": {"Ru": [2.43, 2.5, 2.52, 2.55]}, "next_atom_beyond_those_A": 2.92, "Voronoi_volume_A3": 17.6, "Bader_charge_e": -0.06}, "top_over_its_two_ends_eV": {"r²SCAN": [1.49, 1.62]}, "top_over_the_lowest_form_eV": {"r²SCAN": 2.61}}, {"hop": 4, "between_forms": ["one that isn't listed", "F"], "atoms_that_move_A": [["Ru", 2.47]], "Ru_at_the_top": {"height_A": -2.16, "neighbours_A": {"Ru": [2.47, 2.47, 2.52, 2.54]}, "next_atom_beyond_those_A": 2.88, "Voronoi_volume_A3": 17.1, "Bader_charge_e": -0.09}, "top_over_the_lowest_form_eV": {"r²SCAN": 2.61}}], "lowest_route_along_[2-1-10]": {"hops_in_a_repeat": 40, "repeat_A": {"[2-1-10]": 10.82, "[01-10]": 0.0}, "highest_hop": 4, "migration_barrier_eV": {"r²SCAN": 2.61, "PBEsol": 2.72, "RPBE": 2.43}}, "lowest_route_along_[01-10]": {"hops_in_a_repeat": 40, "repeat_A": {"[2-1-10]": 5.41, "[01-10]": 9.37}, "highest_hop": 4, "migration_barrier_eV": {"r²SCAN": 2.61, "PBEsol": 2.72, "RPBE": 2.43}}}, {"defect": "Hf as an interstitial, or on a site beside an interstitial Ru atom", "not_calculated": "The learned potential put this defect's forms, and any routes that it found, over 1 eV above another's."}], "result": {"in the perfect crystal": {"carried_in_r²SCAN_by": "Hf in place of Ru, with one Ru vacancy", "activation_energy_eV": {"r²SCAN": 4.86, "PBEsol": 5.12, "RPBE": 4.51}}, "along [2-1-10]": {"carried_in_r²SCAN_by": "Hf in place of Ru, with one Ru vacancy", "activation_energy_eV": {"r²SCAN": 4.01, "PBEsol": 4.21, "RPBE": 3.71}}, "along [01-10]": {"carried_in_r²SCAN_by": "Hf in place of Ru, with one Ru vacancy", "activation_energy_eV": {"r²SCAN": 4.01, "PBEsol": 4.21, "RPBE": 3.71}}, "segregation_energy_eV_negative_if_bound": {"r²SCAN": -0.3, "PBEsol": -0.29, "RPBE": -0.27}, "easiest_top_over_the_lowest_state_in_the_perfect_crystal_eV": {"r²SCAN": 3.71, "PBEsol": 3.92, "RPBE": 3.45}, "easiest_direction_less_the_perfect_crystal_eV": {"r²SCAN": -0.85, "PBEsol": -0.91, "RPBE": -0.8}, "agreement": "The methods agree on the sign. In r²SCAN, PBEsol and RPBE the activation energy is lower along the interface. They span 0.11 eV, or 12% of the largest.", "with_the_segregation_energy_counted": {"about": "That difference plus the segregation energy is the change in the activation energy of the flux of Hf, while it's dilute and in equilibrium with the perfect crystal. A strongly bound one soon fills its sites, and then gains less.", "easiest_direction_less_the_perfect_crystal_eV": {"r²SCAN": -1.15, "PBEsol": -1.2, "RPBE": -1.06}, "agreement": "The methods agree on the sign. In r²SCAN, PBEsol and RPBE that flux has a lower activation energy along the interface. They span 0.14 eV, or 12% of the largest."}, "log10_rates": {"about": "The common logarithm of (kT/h) exp(−E/kT), per second, with that activation energy as E. The prefactor is assumed, and entropies and correlation are left out, so it may be off by a few powers of ten.", "at_100_C": {"easiest direction": {"r²SCAN": -41.3, "PBEsol": -44.0, "RPBE": -37.2, "spread": 6.8}, "perfect crystal": {"r²SCAN": -52.7, "PBEsol": -56.3, "RPBE": -48.0, "spread": 8.3}}, "at_400_C": {"easiest direction": {"r²SCAN": -16.9, "PBEsol": -18.4, "RPBE": -14.6, "spread": 3.8}, "perfect crystal": {"r²SCAN": -23.2, "PBEsol": -25.2, "RPBE": -20.6, "spread": 4.6}}}}, "structures": {"of": "Hf in place of Ru, with one Ru vacancy, at the interface, relaxed in r²SCAN", "cell_A": [[10.8172, 0.0, 0.0], [-5.4086, 9.368, 0.0], [5.4086, -3.1227, 22.3658]], "interface_at_z_A": 11.18, "symbols": "N N N N N N N N N N N N N Ti Ti Ti Ti Ti Ti Ti Ti Ti Ti Ti Ti Ti Ru Ru Ru Ru Ru Ru Ru Ru Ru Ru Ru Ru Ru Ru Ru Ru Ti Ti Ti Ti Ti Ti Ti Ti Ti Ti Ti Ti Ti N N N N N N N N N N N N N Ti Ti Ti Ti Ti Ti Ti Ti Ti Ti Ti Ti Ti N N N N N N N N N N N N N Ti Ti Ti Ti Ti Ti Ti Ti Ti Ti Ti Ti Ti Ru Ru Ru Ru Ru Ru Ru Ru Ru Ru Ru Ru Ru Ru Ru Ru Ru Ru Ru Ru Ru Ru Ru Ru Ru Ru Ru Ru Ru Ru Ru Ru Ru Ru Ru Ru Ru Ru Ru Ru Ru Ru Ru Ru Ru Ru Ru Ru Ru Ru Ru Ru Ru Ru Ru Ru Ru Ru Ru Ru Ru Ru Ru Ru Ru Ru Ru Ru Ru Ru Ru Ru Ru Ru Ru Ru Ru Ru Hf", "lowest_form_A": [[9.99, 3.34, 18.35], [12.06, 1.21, 18.32], [2.09, 4.08, 18.36], [14.12, -0.96, 18.36], [4.12, 1.94, 18.35], [5.0, 4.84, 18.37], [0.02, 6.22, 18.4], [6.19, -0.24, 18.4], [7.04, 2.65, 18.37], [7.91, 5.51, 18.37], [8.33, -2.35, 18.4], [9.15, 0.51, 18.36], [11.24, -1.65, 18.35], [8.7, 2.21, 19.55], [10.82, 0.04, 19.5], [11.66, 2.86, 19.5], [12.87, -2.19, 19.55], [2.87, 0.72, 19.5], [3.78, 3.61, 19.55], [9.57, 5.0, 19.54], [4.91, -1.5, 19.53], [5.77, 1.47, 19.54], [6.65, 4.33, 19.54], [1.76, 5.74, 19.53], [7.88, -0.61, 19.53], [4.61, 6.52, 19.54], [1.18, 5.91, 21.86], [5.34, -1.08, 21.86], [3.97, 1.2, 21.75], [2.53, 3.52, 21.76], [3.86, 5.81, 21.76], [8.02, -1.2, 21.86], [6.76, 1.18, 21.76], [5.32, 3.51, 21.74], [6.6, 5.89, 21.74], [10.68, -1.15, 21.75], [9.41, 1.17, 21.76], [8.02, 3.59, 21.74], [9.32, 6.0, 21.76], [13.42, -1.06, 21.76], [12.06, 1.21, 21.77], [10.7, 3.58, 21.75], [7.52, 7.24, 12.26], [9.52, 5.08, 12.29], [5.02, -1.41, 12.33], [0.75, 2.97, 12.31], [1.66, 5.82, 12.32], [7.94, -0.75, 12.36], [2.96, 0.83, 12.28], [3.75, 3.67, 12.3], [4.6, 6.47, 12.32], [10.83, -0.04, 12.08], [5.84, 1.49, 12.29], [6.65, 4.35, 12.31], [8.68, 2.17, 12.32], [-1.65, 6.76, 13.48], [0.39, 4.62, 13.48], [1.24, 7.47, 13.52], [2.46, 2.47, 13.44], [3.32, 5.34, 13.5], [9.62, -1.17, 13.46], [4.58, 0.27, 13.47], [5.39, 3.16, 13.47], [6.28, 6.04, 13.47], [12.49, -0.43, 13.39], [7.47, 0.96, 13.51], [8.3, 3.86, 13.47], [10.38, 1.68, 13.4], [7.92, 5.55, 14.67], [9.97, 3.39, 14.67], [0.0, 6.27, 14.68], [12.04, 1.22, 14.6], [2.07, 4.12, 14.67], [2.91, 7.0, 14.7], [3.33, -0.93, 14.65], [4.15, 1.95, 14.67], [4.99, 4.84, 14.69], [11.25, -1.64, 14.64], [6.23, -0.22, 14.69], [7.05, 2.66, 14.69], [9.17, 0.51, 14.65], [9.57, 5.05, 15.92], [11.64, 2.9, 15.89], [1.66, 5.79, 15.94], [2.9, 0.74, 15.89], [3.74, 3.63, 15.91], [4.59, 6.52, 15.92], [4.98, -1.42, 15.93], [5.81, 1.46, 15.92], [6.65, 4.34, 15.92], [12.9, -2.14, 15.9], [7.9, -0.7, 15.93], [8.73, 2.17, 15.91], [10.82, 0.02, 15.88], [8.32, 3.84, 17.16], [10.39, 1.68, 17.15], [0.41, 4.57, 17.17], [12.49, -0.46, 17.14], [2.48, 2.42, 17.15], [3.33, 5.31, 17.17], [9.15, 6.73, 17.16], [4.56, 0.25, 17.17], [5.38, 3.14, 17.16], [6.25, 6.03, 17.16], [6.65, -1.91, 17.2], [7.47, 0.97, 17.16], [9.57, -1.18, 17.16], [10.68, 0.43, 1.6], [9.36, 2.77, 1.56], [8.01, 5.09, 1.52], [6.64, 7.44, 1.56], [2.59, 0.39, 1.58], [1.26, 2.77, 1.58], [-0.09, 5.09, 1.54], [-1.46, 7.41, 1.53], [5.28, 0.39, 1.53], [3.95, 2.75, 1.55], [2.61, 5.12, 1.53], [1.24, 7.44, 1.52], [7.98, 0.42, 1.54], [6.64, 2.75, 1.52], [5.3, 5.11, 1.52], [3.93, 7.47, 1.54], [9.33, -0.38, 3.69], [7.99, 1.97, 3.65], [6.64, 4.31, 3.64], [5.28, 6.65, 3.64], [1.23, -0.39, 3.66], [-0.12, 1.98, 3.67], [-1.46, 4.31, 3.65], [-2.82, 6.64, 3.65], [3.96, -0.4, 3.65], [2.6, 1.96, 3.68], [1.25, 4.33, 3.66], [-0.11, 6.65, 3.65], [6.64, -0.38, 3.64], [5.3, 1.96, 3.65], [3.95, 4.31, 3.65], [2.58, 6.66, 3.64], [7.99, 0.4, 5.82], [6.65, 2.74, 5.82], [5.29, 5.07, 5.81], [3.92, 7.42, 5.81], [10.7, 0.4, 5.78], [9.34, 2.74, 5.82], [7.98, 5.08, 5.82], [6.62, 7.4, 5.81], [2.6, 0.39, 5.76], [1.25, 2.74, 5.78], [-0.12, 5.08, 5.83], [-1.48, 7.41, 5.82], [5.3, 0.38, 5.82], [3.95, 2.73, 5.82], [2.59, 5.08, 5.82], [1.24, 7.42, 5.83], [7.99, 1.99, 7.95], [6.62, 4.28, 7.97], [5.27, 6.57, 7.94], [12.07, -0.4, 7.84], [10.72, 1.98, 7.88], [9.33, 4.3, 7.94], [7.95, 6.63, 7.93], [3.93, -0.41, 7.91], [2.58, 1.91, 7.9], [1.23, 4.27, 7.92], [-0.14, 6.63, 7.94], [6.63, -0.4, 7.95], [5.31, 1.94, 7.93], [3.93, 4.26, 7.94], [2.55, 6.58, 7.95], [7.82, 0.44, 10.26], [6.66, 2.75, 10.1], [5.23, 5.01, 10.1], [3.8, 7.31, 10.25], [9.42, 2.76, 10.07], [7.95, 5.1, 10.09], [6.46, 7.48, 10.05], [2.49, 0.29, 9.98], [1.24, 2.61, 10.0], [-0.09, 5.08, 10.07], [-1.5, 7.39, 10.08], [5.22, 0.31, 10.05], [3.95, 2.62, 10.08], [2.54, 4.93, 10.08], [1.19, 7.42, 10.06], [9.45, -0.34, 8.27]], "top_of_the_easiest_route_A": [[9.99, 3.34, 18.35], [12.06, 1.21, 18.32], [2.09, 4.08, 18.36], [14.12, -0.96, 18.36], [4.12, 1.94, 18.35], [5.0, 4.84, 18.37], [0.02, 6.22, 18.4], [6.19, -0.24, 18.4], [7.04, 2.65, 18.37], [7.91, 5.51, 18.37], [8.33, -2.35, 18.4], [9.15, 0.51, 18.36], [11.24, -1.65, 18.35], [8.7, 2.21, 19.55], [10.82, 0.04, 19.5], [11.66, 2.86, 19.5], [12.87, -2.19, 19.55], [2.87, 0.72, 19.5], [3.78, 3.61, 19.55], [9.57, 5.0, 19.54], [4.91, -1.5, 19.53], [5.77, 1.47, 19.54], [6.65, 4.33, 19.54], [1.76, 5.74, 19.53], [7.88, -0.61, 19.53], [4.61, 6.52, 19.54], [1.18, 5.91, 21.86], [5.34, -1.08, 21.86], [3.97, 1.2, 21.75], [2.53, 3.52, 21.76], [3.86, 5.81, 21.76], [8.02, -1.2, 21.86], [6.76, 1.18, 21.76], [5.32, 3.51, 21.74], [6.6, 5.89, 21.74], [10.68, -1.15, 21.75], [9.41, 1.17, 21.76], [8.02, 3.59, 21.74], [9.32, 6.0, 21.76], [13.42, -1.06, 21.76], [12.06, 1.21, 21.77], [10.7, 3.58, 21.75], [7.54, 7.19, 12.29], [9.54, 5.04, 12.26], [5.04, -1.46, 12.33], [0.75, 2.87, 12.28], [1.66, 5.77, 12.16], [7.94, -0.76, 12.4], [3.02, 0.75, 12.31], [3.77, 3.63, 12.28], [4.64, 6.47, 12.34], [10.85, -0.11, 12.34], [5.88, 1.46, 12.3], [6.68, 4.32, 12.3], [8.74, 2.12, 12.32], [-1.63, 6.7, 13.48], [0.42, 4.55, 13.43], [1.27, 7.4, 13.5], [2.49, 2.42, 13.43], [3.32, 5.3, 13.43], [9.59, -1.23, 13.55], [4.62, 0.24, 13.48], [5.41, 3.13, 13.46], [6.29, 6.0, 13.48], [12.55, -0.49, 13.46], [7.49, 0.94, 13.52], [8.32, 3.82, 13.47], [10.4, 1.63, 13.48], [7.93, 5.51, 14.68], [9.98, 3.35, 14.67], [0.03, 6.22, 14.66], [12.08, 1.19, 14.65], [2.08, 4.08, 14.63], [2.92, 6.94, 14.68], [3.36, -0.97, 14.67], [4.17, 1.92, 14.67], [5.0, 4.81, 14.67], [11.26, -1.69, 14.7], [6.24, -0.25, 14.69], [7.06, 2.63, 14.68], [9.16, 0.47, 14.7], [9.58, 5.03, 15.92], [11.65, 2.88, 15.89], [1.67, 5.76, 15.92], [2.92, 0.72, 15.9], [3.74, 3.61, 15.9], [4.59, 6.48, 15.93], [5.0, -1.46, 15.93], [5.82, 1.44, 15.93], [6.66, 4.32, 15.92], [12.92, -2.17, 15.92], [7.9, -0.73, 15.94], [8.73, 2.16, 15.92], [10.83, -0.0, 15.92], [8.32, 3.83, 17.16], [10.4, 1.68, 17.16], [0.42, 4.56, 17.16], [12.49, -0.48, 17.16], [2.49, 2.42, 17.15], [3.33, 5.3, 17.16], [9.16, 6.72, 17.16], [4.57, 0.24, 17.17], [5.39, 3.14, 17.16], [6.25, 6.02, 17.16], [6.65, -1.92, 17.2], [7.47, 0.97, 17.17], [9.57, -1.2, 17.17], [10.66, 0.45, 1.59], [9.34, 2.79, 1.55], [8.0, 5.12, 1.53], [6.63, 7.46, 1.55], [2.57, 0.41, 1.58], [1.25, 2.8, 1.58], [-0.1, 5.12, 1.55], [-1.47, 7.44, 1.53], [5.26, 0.41, 1.53], [3.94, 2.77, 1.55], [2.6, 5.14, 1.53], [1.23, 7.46, 1.51], [7.96, 0.45, 1.54], [6.62, 2.78, 1.52], [5.28, 5.13, 1.52], [3.92, 7.5, 1.53], [9.3, -0.33, 3.67], [7.97, 2.02, 3.64], [6.62, 4.35, 3.64], [5.27, 6.69, 3.63], [1.2, -0.35, 3.67], [-0.15, 2.02, 3.66], [-1.49, 4.36, 3.65], [-2.85, 6.69, 3.66], [3.92, -0.36, 3.66], [2.58, 2.0, 3.66], [1.23, 4.37, 3.66], [-0.12, 6.7, 3.65], [6.61, -0.35, 3.64], [5.28, 2.0, 3.64], [3.92, 4.35, 3.64], [2.55, 6.69, 3.64], [7.94, 0.48, 5.78], [6.63, 2.8, 5.81], [5.25, 5.14, 5.81], [3.91, 7.43, 5.72], [10.64, 0.47, 5.78], [9.31, 2.81, 5.82], [7.94, 5.14, 5.81], [6.58, 7.47, 5.84], [2.54, 0.45, 5.79], [1.2, 2.79, 5.77], [-0.17, 5.18, 5.79], [-1.51, 7.48, 5.83], [5.24, 0.45, 5.81], [3.92, 2.78, 5.79], [2.55, 5.18, 5.83], [1.25, 7.49, 5.82], [7.98, 2.1, 7.96], [6.59, 4.36, 7.95], [5.21, 6.64, 7.96], [11.97, -0.31, 7.9], [10.67, 2.09, 7.92], [9.3, 4.42, 7.92], [7.92, 6.73, 7.95], [3.84, -0.3, 7.91], [2.54, 2.03, 7.89], [1.12, 4.36, 7.8], [-0.12, 6.76, 7.97], [6.52, -0.28, 7.96], [5.28, 2.02, 7.91], [3.93, 4.3, 7.89], [2.52, 5.98, 9.02], [7.84, 0.57, 10.19], [6.65, 2.86, 10.1], [5.14, 5.12, 10.1], [3.88, 7.61, 10.37], [10.64, 0.66, 10.09], [9.4, 2.97, 10.09], [7.89, 5.23, 10.1], [6.46, 7.55, 10.08], [2.44, 0.48, 9.99], [1.41, 3.08, 10.01], [-0.07, 5.26, 10.05], [-1.58, 7.57, 10.08], [5.15, 0.48, 10.03], [3.94, 2.7, 10.07], [1.11, 7.7, 10.25], [9.18, -0.49, 8.03]]}, "run_times": ["search for forms and paths on the learned potential PET-MAD, 15 runs (95 to 187 atoms): 2 to 2,318 s each on 8 vCPUs (AMD EPYC, Intel Xeon).", "search for forms and paths on the learned potential PET-MAD, 2 runs (186 to 188 atoms): 3,452 to 9,326 s each on 16 vCPUs (AMD EPYC).", "force constants on the learned potential PET-MAD, from which DFT's optimiser starts, 11 runs (186 to 187 atoms): 53 to 578 s each on 8 vCPUs (AMD EPYC, Intel Xeon).", "r²SCAN relaxations of forms, paths and saddles in the DFT code, 14 runs (186 to 187 atoms): 13 to 149 s each on one H100.", "r²SCAN single point, with a search for lower electronic states, in the DFT code, 13 runs (186 to 187 atoms): 75 to 120 s each on one H100.", "PBEsol stresses of the perfect crystal, for its lattice, in the DFT code (2 atoms): 13 s on 16 vCPUs (AMD EPYC).", "PBEsol single point, with a search for lower electronic states, in the DFT code, 6 runs (186 to 187 atoms): 41 to 61 s each on one H100.", "RPBE stresses of the perfect crystal, for its lattice, in the DFT code (2 atoms): 13 s on 16 vCPUs (AMD EPYC).", "RPBE single point, with a search for lower electronic states, in the DFT code, 6 runs (186 to 187 atoms): 41 to 48 s each on one H100.", "r²SCAN single point, with a search for lower electronic states, in the DFT code (187 atoms): 119 s on one H200.", "PBEsol single point, with a search for lower electronic states, in the DFT code (187 atoms): 71 s on one H200.", "RPBE single point, with a search for lower electronic states, in the DFT code (187 atoms): 74 s on one H200.", "r²SCAN relaxations of forms, paths and saddles in the DFT code, 8 runs (95 to 96 atoms): 362 to 867 s each on 8 vCPUs (AMD EPYC 9755).", "r²SCAN single point, with a search for lower electronic states, in the DFT code, 8 runs (95 to 96 atoms): 584 to 1,354 s each on 8 vCPUs (AMD EPYC, AMD EPYC 9755).", "PBEsol single point, with a search for lower electronic states, in the DFT code, 4 runs (95 to 96 atoms): 355 to 755 s each on 8 vCPUs (AMD EPYC, AMD EPYC 9755).", "RPBE single point, with a search for lower electronic states, in the DFT code, 4 runs (95 to 96 atoms): 338 to 849 s each on 8 vCPUs (AMD EPYC, AMD EPYC 9755)."]}